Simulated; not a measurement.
{"property": "nucleation of a metal on a surface: a small cluster, flat against heaped", "metal": "Pt", "atoms": 6, "substrate": "monolayer WSe₂", "series": ["Pt clusters on monolayer WSe₂, by the number of atoms", "Clusters of 6 atoms on monolayer WSe₂, by the metal", "Clusters of 6 Pt atoms, by the substrate"], "slab": "It's one free-standing layer. Its cell has 48 atoms.", "method": "Plane-wave PAW DFT, with a dipole correction, a 2×2 k-mesh and 0.03 eV of Gaussian smearing, from which the energies are extrapolated to none. r²SCAN+rVV10 (cutoff 570 eV) chose the structures. PBEsol (420 eV) and rev-vdW-DF2 (420 eV) relaxed those again wherever they give a value, with no wider search. Each of these has its own lattice constant. HSE06+D3(BJ) (420 eV) gives single points on r²SCAN+rVV10's structures. In the DFT code each final energy had a search for lower electronic states with collinear spins, which doesn't try every magnetic order. There is no spin–orbit, zero-point or thermal term, and no vibrations were calculated. The free atom is in each method's lowest state, which needn't be the real atom's.", "search": "The learned potentials PET-MAD-S v1.6.0 and PET-OMat-S v1.0.0 (with D3) and a third one relaxed 550 random, grown and altered starts, and any that split or came within 4.3 Å of its periodic image was dropped. r²SCAN+rVV10 at 450 eV on a 1×1 k-mesh shifted off Γ began to relax 23 of their low structures, and went on with 8, of which 3 had the full settings. A potential also chose some of the relaxations' steps, but every structure here ends on DFT's own forces (at most 0.06 eV/Å, or 0.08 in the other relaxed methods).", "definitions": "A cluster is heaped if an atom sits on top of others, or stands over 1.2 Å above one and clearly further from the slab, so an upright one counts. Any other is called flat, and can be tilted, puckered or even three-dimensional. Either may be a saddle. One under which a bond of the slab has parted counts apart, as reacted. Reactions, alloying and defects weren't searched for. But for their difference, the energies are of the lower of flat and heaped, and a positive binding is a gain.", "known_errors": "This method missed our own marks against measurements. In r²SCAN+rVV10, dimers' binding on metals had a median error of 47% (0.09 eV; always guessing the measured median gives 34%), too strong in 6 of 14, with the right sign in 10 of 11 changes over 0.1 eV. Lone atoms' binding, nearly all on metals, had a median error of 26% (0.53 eV; always guessing the measured median gives 15%), too strong in 21 of 26, with the right sign in 48 of 62 changes over 0.1 eV. Whether the flat cluster of six is the lower gave the observed wetting in 50 of 59 pairs, and wrongly said 'wets' in 9 and 'does not wet' in 0, while guessing that metals alone are wetted gets 50. No nitride, silica or passivated face was among these. A search of twice the effort from another seed, on 25 random pairs of this sort, ended over 0.1 eV lower for 8 of 129 structures and as much higher for 1 (by at most 1.2 eV, or 11% of that one's binding against free atoms). It found 6 forms that the first hadn't, and missed 3. With a denser mesh (and a metal one layer thicker) or a wider sheet, the binding per atom of 12 clusters of four against free atoms moved by at most 0.09 eV (2%). Heaped less flat moved by at most 0.11 eV (10% of its mean size), but for one case whose new search missed the lowest heap, by 2.0 eV.", "doubts": ["Some of these results are doubtful; see the notes after them."], "energies_eV": {"heaped less flat, for the whole cluster (positive if flat is lower)": {"r²SCAN+rVV10": -1.34, "PBEsol": -1.18, "rev-vdW-DF2": -1.13, "HSE06+D3(BJ)": -1.2}, "binding per atom, against lone adatoms": {"r²SCAN+rVV10": 1.32, "PBEsol": 1.13, "rev-vdW-DF2": 1.25, "HSE06+D3(BJ)": 1.0}, "binding of the last atom, against a lone adatom": {"r²SCAN+rVV10": 2.04, "PBEsol": 1.78, "rev-vdW-DF2": 1.87}, "energy per atom over the bulk metal": {"r²SCAN+rVV10": 2.12, "PBEsol": 2.11, "rev-vdW-DF2": 1.98}, "binding per atom, against free atoms": {"r²SCAN+rVV10": 3.99, "PBEsol": 4.3, "rev-vdW-DF2": 3.92, "HSE06+D3(BJ)": 3.69}, "binding against two clusters, of 4 and 2 atoms": {"r²SCAN+rVV10": 2.94, "PBEsol": 2.81, "rev-vdW-DF2": 2.79, "HSE06+D3(BJ)": 2.2}, "binding against two clusters, of 3 and 3 atoms": {"r²SCAN+rVV10": 3.11, "PBEsol": 3.22, "rev-vdW-DF2": 2.88}}, "agreement_on_the_sign": {"heaped less flat, for the whole cluster (positive if flat is lower)": "all 4 methods agree", "binding per atom, against lone adatoms": "all 4 methods agree"}, "structures_in_r²SCAN+rVV10": {"surface_cell_ang": [[13.2, 0.0], [6.6, 11.43]], "flat": {"shape": "planar", "raised_atoms": 0, "distances_between_neighbours_ang": [2.49, 2.52, 2.52, 2.52, 2.54, 2.55, 2.56, 2.56, 3.27], "each_atom's_nearest_in_the_slab_ang": ["Se 3.08", "Se 2.53, Se 2.89", "Se 2.39", "Se 2.48", "Se 2.41", "Se 2.40"], "heights_over_the_clean_slab's_highest_atom_but_H_ang": [2.89, 2.14, 2.28, 2.16, 2.36, 2.3], "largest_move_of_a_slab_atom_but_H_ang": 0.08, "bader_charge_e": -0.38, "atoms'_Hirshfeld_moments_muB": [0.1, 0.1, 0.5, 0.1, -0.4, -0.2], "moment_of_the_cell_muB": 0.0, "highest_filled_and_lowest_empty_level_on_the_mesh_from_the_vacuum_eV": [-5.41, -5.0], "binding_within_the_cluster_lifted_off_and_frozen_eV": 19.1, "binding_of_that_frozen_cluster_to_the_slab_eV": 3.52, "distance_to_its_periodic_image_ang": 8.5, "atoms_from_its_middle_ang": ["Pt -1.03 -0.01 0.54", "Pt 0.77 1.65 -0.21", "Pt 2.70 0.01 -0.08", "Pt 0.77 -1.62 -0.20", "Pt -1.61 -2.43 0.01", "Pt -1.60 2.41 -0.05"], "nearest_slab_atoms_ang": ["Se 3.10 0.09 -2.43", "Se -1.89 2.95 -2.37", "Se -1.91 -2.75 -2.37", "Se 1.42 -2.71 -2.33", "Se 1.42 2.89 -2.32", "Se -0.24 0.09 -2.44"]}, "heaped": {"shape": "three-dimensional", "raised_atoms": 2, "distances_between_neighbours_ang": [2.49, 2.49, 2.5, 2.54, 2.55, 2.57, 2.58, 2.7, 2.79, 2.83, 2.98], "each_atom's_nearest_in_the_slab_ang": ["Se 2.41", "Se 2.31", "Se 2.38", "Se 2.32", "Se 4.72", "Se 4.75"], "heights_over_the_clean_slab's_highest_atom_but_H_ang": [2.32, 2.2, 2.29, 2.24, 4.38, 4.43], "largest_move_of_a_slab_atom_but_H_ang": 0.09, "bader_charge_e": -0.34, "atoms'_Hirshfeld_moments_muB": [0.4, 0.1, 0.2, 0.4, 0.5, 0.3], "moment_of_the_cell_muB": 2.0, "highest_filled_and_lowest_empty_level_on_the_mesh_from_the_vacuum_eV": [-4.93, -4.47], "binding_within_the_cluster_lifted_off_and_frozen_eV": 18.92, "binding_of_that_frozen_cluster_to_the_slab_eV": 5.04, "distance_to_its_periodic_image_ang": 9.5, "atoms_from_its_middle_ang": ["Pt 2.12 -1.00 -0.66", "Pt 0.85 1.20 -0.77", "Pt -1.85 1.10 -0.68", "Pt -0.67 -1.19 -0.74", "Pt 1.02 0.00 1.40", "Pt -1.48 -0.11 1.45"], "nearest_slab_atoms_ang": ["Se 1.03 1.55 -3.06", "Se -0.62 -1.40 -3.04", "Se -2.25 1.52 -2.99", "Se 2.68 -1.36 -2.97"]}}, "states_in_HSE06+D3(BJ)": {"flat": {"moment_of_the_cell_muB": 0.0, "highest_filled_and_lowest_empty_level_on_the_mesh_from_the_vacuum_eV": [-5.56, -4.64]}, "heaped": {"moment_of_the_cell_muB": 2.0, "highest_filled_and_lowest_empty_level_on_the_mesh_from_the_vacuum_eV": [-5.04, -4.08]}, "clean slab": {"band_edges_from_the_vacuum_on_a_3x3_mesh_through_Gamma_eV": [-5.48, -3.44]}, "D3's_part_of_heaped_less_flat_which_can_jump_with_coordination_eV": 0.57}, "lone_adatom": {"binding_against_the_free_atom_eV": {"r²SCAN+rVV10": 2.67, "PBEsol": 3.18, "rev-vdW-DF2": 2.67, "HSE06+D3(BJ)": 2.69}, "in_r²SCAN+rVV10": {"each_atom's_nearest_in_the_slab_ang": ["Se 2.39, Se 2.39, Se 2.39"], "heights_over_the_clean_slab's_highest_atom_but_H_ang": [1.21], "largest_move_of_a_slab_atom_but_H_ang": 0.21, "bader_charge_e": -0.17, "atoms'_Hirshfeld_moments_muB": [0.0], "moment_of_the_cell_muB": 0.0, "highest_filled_and_lowest_empty_level_on_the_mesh_from_the_vacuum_eV": [-5.28, -3.66]}}, "free_atom's_unpaired_electrons": {"r²SCAN+rVV10": 2.0, "PBEsol": 2.0, "rev-vdW-DF2": 2.0, "HSE06+D3(BJ)": 2.0}, "bulk_metal_cohesive_energy_eV": {"r²SCAN+rVV10": 6.11, "PBEsol": 6.41, "rev-vdW-DF2": 5.9}, "clean_slab_in_r²SCAN+rVV10": {"band_edges_from_the_vacuum_on_a_3x3_mesh_through_Gamma_eV": [-5.35, -3.64]}, "other_runs": "Those of the lone adatom, the clean slab and the other references are in this pair's record of two atoms, and each smaller cluster's in its own.", "notes_on_the_results": {"doubts": ["The program questioned the state or energy of the heaped cluster in PBEsol (unconfirmed_state), the heaped cluster in rev-vdW-DF2 (unconfirmed_state), the heaped cluster in HSE06+D3(BJ) (unconfirmed_state), the free atom in PBEsol (fractionally_occupied_shell) and the free atom in rev-vdW-DF2 (fractionally_occupied_shell)."]}, "run_times": ["relaxations with a learned potential, and not DFT, 5 runs (54 atoms): 1 to 9 s each on one shared H100.", "search for a cluster's structures on the learned potential PET-MAD-S v1.6.0 (54 atoms): 249 s on 8 vCPUs (Intel Xeon).", "search for a cluster's structures on the learned potential PET-OMat-S v1.0.0 (54 atoms): 357 s on 8 vCPUs (AMD EPYC).", "r²SCAN+rVV10 points of a first look at a cluster, in the DFT code, 9 runs (54 atoms): 119 to 176 s each on 8 vCPUs (AMD EPYC).", "r²SCAN+rVV10 points of a first look at a cluster (first steps chosen on PET-MAD-S v1.6.0, corrected to them), in the DFT code, 6 runs (54 atoms): 115 to 267 s each on 8 vCPUs (AMD EPYC).", "r²SCAN+rVV10 points of a first look at a cluster (first steps chosen on PET-OMat-S v1.0.0, corrected to them), in the DFT code, 8 runs (54 atoms): 119 to 263 s each on 8 vCPUs (AMD EPYC).", "r²SCAN+rVV10 points that relax a cluster (first steps chosen on PET-OMat-S v1.0.0, corrected to them), in the DFT code, 3 runs (54 atoms): 496 to 998 s each on 8 vCPUs (AMD EPYC).", "r²SCAN+rVV10 points that relax a cluster (first steps chosen on PET-MAD-S v1.6.0, corrected to them), in the DFT code, 2 runs (54 atoms): 267 to 290 s each on 8 vCPUs (AMD EPYC).", "r²SCAN+rVV10 points that relax a cluster, in the DFT code, 3 runs (54 atoms): 92 to 153 s each on 8 vCPUs (AMD EPYC).", "r²SCAN+rVV10 points that relax a cluster, with the search for lower states (first steps chosen on PET-MAD-S v1.6.0, corrected to them), in the DFT code, 2 runs (54 atoms): 998 to 1,831 s each on 16 vCPUs (AMD EPYC).", "r²SCAN+rVV10 points that relax a cluster, with the search for lower states, in the DFT code (54 atoms): 1,118 s on 16 vCPUs (AMD EPYC).", "PBEsol points that relax a cluster, with the search for lower states (first steps chosen on PET-MAD-S v1.6.0, corrected to them), in the DFT code (54 atoms): 261 s on 16 vCPUs (AMD EPYC).", "rev-vdW-DF2 points that relax a cluster, with the search for lower states (first steps chosen on PET-MAD-S v1.6.0, corrected to them), in the DFT code (54 atoms): 321 s on 16 vCPUs (AMD EPYC).", "HSE06+D3(BJ) single point of a cluster on its slab, with the search for lower states, in the DFT code, 2 runs (54 atoms): 88 to 131 s each on one H100.", "r²SCAN+rVV10 single points of a cluster lifted off its slab, with the search for lower states, in the DFT code, 2 runs (6 atoms): 284 to 346 s each on 8 vCPUs (AMD EPYC).", "PBEsol points that relax a cluster, with the search for lower states, in the DFT code (54 atoms): 354 s on 16 vCPUs (AMD EPYC).", "rev-vdW-DF2 points that relax a cluster, with the search for lower states, in the DFT code (54 atoms): 460 s on 16 vCPUs (AMD EPYC)."]}